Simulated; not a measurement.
{"formula": "Ba2Pt9Al16", "space_group": "Immm", "property": "plasma frequency and Fermi velocity", "method": {"name": "r²SCAN", "program": "The DFT code and BoltzTraP2 26.3.1", "known_error": "In our tests on 28 metals, its plasma frequencies missed the measured ones by 13% in the median and were mostly too high, most of all in the magnets Fe and FeSn, at 1.7 and 2.6 times the measured."}, "notes": ["BoltzTraP2 interpolated the bands from 1472 irreducible k-points. The sums over the Fermi surface are at 300 K, without spin–orbit coupling. The plasma frequency is Drude's, unscreened. All electrons are taken to have one mean free path λ, which isn't calculated. Correlations that make electrons heavier are left out."], "structure": {"cell": {"a": 4.183, "b": 12.17, "c": 18.536}, "sites": [["Ba", "4i", 0, 0, 0.2281], ["Pt", "2a", 0, 0, 0], ["Pt", "4h", 0, 0.2467, 0.5], ["Pt", "4j", 0.5, 0, 0.3822], ["Pt", "8l", 0, 0.3065, 0.343], ["Al", "4g", 0, 0.385, 0], ["Al", "4j", 0.5, 0, 0.0832], ["Al", "8l", 0, 0.1165, 0.3942], ["Al", "8l", 0, 0.1716, 0.0773], ["Al", "8l", 0, 0.3021, 0.2043]], "relaxed_in": "r²SCAN", "starting_structure": "a guess, made by putting other elements into another crystal's structure, and relaxing or resizing it with learned potentials"}, "values": {"plasma_frequency_eV": 4.14, "rms_fermi_velocity_1e5_m_per_s": 5.58, "resistivity_times_mean_free_path_1e-16_ohm_m2": 17.9, "lowest_plasma_frequency_eV": 2.15, "highest_plasma_frequency_eV": 5.99, "resistivity_times_mean_free_path_along_best_axis_1e-16_ohm_m2": 9.3, "resistivity_times_mean_free_path_along_worst_axis_1e-16_ohm_m2": 49.6}, "ground_state": {"method": "r²SCAN", "program": "dft", "energy_above_hull_meV_per_atom": 8, "magnetic_order": "none"}, "notes_on_the_results": {"notes": ["The plasma frequency is 5.99 eV along a, 3.32 along b and 2.15 along c, with a root mean square of 4.14. On their own k-mesh, these sums have 0.37 states per eV and atom at the Fermi level.", "The resistivity times λ is 9.30 × 10⁻¹⁶ Ω m² along a, 24.9 along b and 49.6 along c, with a harmonic mean of 17.9."]}, "run_times": {"this_property": ["r²SCAN single point with band energies, 11 runs (27 atoms, 144 k-points): from 18 s (bands at 44 k-points) to 2.6 min (bands at 490 k-points) on 16 vCPUs (AMD EPYC), summing to 13 min.", "BoltzTraP2, band interpolation and Boltzmann transport, 5 runs (27 atoms): from 3 s (14 bands, 44 irreducible k-points) to 13 s (15 bands, 1,472 irreducible k-points) on 4 vCPUs (Intel Xeon), summing to 29 s.", "Together these used 3.4 vCPU-hours."]}}